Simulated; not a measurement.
{"formula": "Fe2VTe4", "space_group": "C2/m", "property": "Bader charges", "method": {"name": "r²SCAN, with Bader's analysis of the density", "program": "our DFT code", "known_error": "In our tests on over 100 crystals, our DFT code's and VASP's mean charges of an element differed by 0.01 e in the median, and by about 0.3 e at most, in perchlorates, where our DFT code's match a calculation with all the electrons."}, "notes": ["Sites are numbered by element in the order of the structure's list, and are given only where an element's atoms differ by 0.05 e or more.", "A Bader charge is not an oxidation state: in a salt it's usually smaller, and in an alloy it also counts how the atoms share the space.", "Our own script averages the atoms' charges, and gives any maximum of the density on a bond between two like atoms of a non-metal or metalloid to those atoms.", "Electrons between the atoms, as in an electride, count as an atom's unless the density has a maximum there.", "The values leave out spin–orbit coupling.", "The remaining notes are on the crystal's structure and ground state.", "r²SCAN can give a metal moments that are too large, or that the real one lacks, and can choose the wrong order."], "caution": "The crystal's structure or ground state is in some doubt; see the notes after the results.", "values": {"mean_charges_e": {"Fe": 0.58, "V": 1.09, "Te": -0.56}, "charges_of_unlike_sites_e": {"Te1": -0.5, "Te2": -0.62}, "mean_basin_volumes_Å3": {"Fe": 13.4, "V": 12.1, "Te": 35.8}}, "structure": {"cell": {"a": 16.49, "b": 3.707, "c": 7.823, "beta": 130.48}, "sites": [["Fe", "4i", 0.2278, 0, 0.3306], ["V", "2a", 0, 0, 0], ["Te", "4i", 0.1194, 0, 0.47], ["Te", "4i", 0.3755, 0, 0.0069]], "relaxed_in": "r²SCAN", "starting_structure": "a guess, made by putting other elements into a known structure and scaling its cell"}, "ground_state": {"method": "r²SCAN", "program": "our DFT code", "energy_above_hull_meV_per_atom": 70, "magnetic_order": "antiferromagnetic"}, "notes_on_the_results": {"notes": ["The remaining notes are on the crystal's structure and ground state.", "The crystal's relaxation moved far from the starting structure.", "In its magnetic order, a distortion strains the crystal by up to 0.2% and shifts atoms by up to 0.09 Å, which is averaged out in the structure that is given."]}, "run_times": {"this_property": ["Our DFT code, r²SCAN single point with Bader charges (14 atoms, 280 k-points, spin-polarised): 1.7 min on 16 vCPUs (AMD EPYC)."]}}